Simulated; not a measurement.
{"formula": "Ba8Si6Bi", "space_group": "Pbcn", "property": "Bader charges", "method": {"name": "r²SCAN, with Bader's analysis of the density", "program": "our DFT code", "known_error": "In our tests on over 100 crystals, our DFT code's and VASP's mean charges of an element differed by 0.01 e in the median, and by about 0.3 e at most, in perchlorates, where our DFT code's match a calculation with all the electrons."}, "notes": ["Sites are numbered by element in the order of the structure's list, and are given only where an element's atoms differ by 0.05 e or more.", "A Bader charge is not an oxidation state: in a salt it's usually smaller, and in an alloy it also counts how the atoms share the space.", "Our own script averages the atoms' charges, and gives any maximum of the density on a bond between two like atoms of a non-metal or metalloid to those atoms.", "Electrons between the atoms, as in an electride, count as an atom's unless the density has a maximum there.", "The values leave out spin–orbit coupling."], "caution": "The crystal's structure or ground state is in some doubt; see the notes after the results.", "structure": {"cell": {"a": 8.857, "b": 8.822, "c": 27.092}, "sites": [["Ba", "8d", 0.0549, 0.1811, 0.0841], ["Ba", "8d", 0.17, 0.1338, 0.676], ["Ba", "8d", 0.1836, 0.4964, 0.3127], ["Ba", "8d", 0.2116, 0.4946, 0.477], ["Si", "8d", 0.06, 0.2089, 0.5457], ["Si", "8d", 0.0699, 0.4221, 0.6012], ["Si", "8d", 0.129, 0.2303, 0.892], ["Bi", "4c", 0, 0.1812, 0.25]], "relaxed_in": "r²SCAN", "starting_structure": "a guess, made by putting other elements into another crystal's structure, and relaxing or resizing it with learned potentials"}, "values": {"mean_charges_e": {"Ba": 1.13, "Si": -1.16, "Bi": -1.93}, "charges_of_unlike_sites_e": {"Ba1": 1.18, "Ba2": 1.08, "Ba3": 1.13, "Ba4": 1.14}, "mean_basin_volumes_Å3": {"Ba": 32.2, "Si": 33.8, "Bi": 64.3}, "electrons_outside_the_atoms_per_formula_unit": 0.14}, "ground_state": {"method": "r²SCAN", "program": "our DFT code", "energy_above_hull_meV_per_atom": 3, "magnetic_order": "ferromagnetic", "kind_of_order_is_decided_in_this_method": false}, "notes_on_the_results": {"notes": ["The density has maxima away from the nuclei, whose 0.14 electrons per formula unit belong to no atom.", "The remaining notes are on the crystal's structure and ground state.", "The magnetic order is undecided, since a rougher run with opposed spins, which are slight within the atomic spheres, ended near or below parallel spins and wasn't followed up. DFT often gives a metal weak moments that the real one lacks, so this one's may not be real."]}, "run_times": {"this_property": ["Our DFT code, r²SCAN single point with Bader charges (60 atoms, 50 k-points, spin-polarised): 6.5 min on 16 vCPUs (AMD EPYC)."]}}